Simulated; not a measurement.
{"property": "binding of a point defect to a dislocation", "host": "Cu", "host_structure": "fcc", "dislocation": "1/2⟨110⟩ 60° dislocation", "burgers_vector": "1/2⟨110⟩, 2.52 Å long", "line": "⟨110⟩", "glide_plane": "{111}", "defect": "Au in place of Cu", "series": ["Substitutes for Cu, and its vacancy, at the 1/2⟨110⟩ 60° dislocation in Cu, by defect", "Au in place of Cu at the dislocations of Cu, by dislocation", "Substitutional Au at the 1/2⟨110⟩ 60° dislocation in fcc elements, by host"], "definition": "The defect's energy in the perfect crystal less that at its best place found at the core, each over the same cell without it, so that a positive value means attraction. The defect is defined by the atoms added and removed, and may take any shape.", "cell": "A periodic cell of 630 atoms, 7.6 Å long along the line, has two straight dislocations of opposite sign. Each lies 22 Å from the nearest other, and the cell was strained to cancel its mean normal stresses across the line, which leaves shear stresses of up to 0.9 GPa. Like dislocations repeat every 38 Å on a glide plane, which makes a split or spread core narrower than a lone one. One dislocation takes the defect.", "method": "Plane-wave PAW DFT in our DFT code, at 0 K, with no vibrations or spin–orbit coupling. Every run has a cutoff of 330 eV (the middle of its fade, and below the program's default for many elements), with our DFT code's larger frozen core for Cu, and Gaussian smearing of 0.25 eV. PBEsol relaxed the structures, at its own lattice. The values in r²SCAN and RPBE are single points on those, scaled to each one's own volume. Each supercell's energy follows our DFT code's search for lower electronic states, magnetic ones included. The reference is a perfect supercell of 243 atoms with the same length along the line. Forces are under 0.02 eV/Å, with the atoms over 10 Å across the line from the defect held, on a 1×1×2 k-mesh that is shifted by a quarter step. Half-shifted meshes of 2×3×8 and 3×3×8 in the two cells, run from the same moments with no new search, change PBEsol's binding by +0.01 eV, which is added to each method's value. They also decide between places within 0.08 eV.", "search": "At the core the learned potential PET-MAD made 42 relaxations, from unlike sites and from random leaps. DFT relaxed 4 structures: the lowest of those and some sites picked for their strain or bonding. The perfect crystal was searched likewise, with 1 in DFT.", "known_errors": "This kind of calculation narrowly missed its check against measurements. r²SCAN gave 9 of 13 bindings within a factor of 1.5 (median error 18%), while H in Al, N in Fe, O in Ta and Ag in Al were 36 to 70% too weak. Differences between like cases had 13 of 16 signs right, but a median error of 53%, where 50% was allowed. That covers only the hosts Al, Fe, Ni, Cu, Ag, Ta and W. In a test with embedded-atom potentials, this cell bound a vacancy 15% more strongly in Al and 26% more strongly in Cu than a cell over twice as wide. In 5 DFT repeats, a line at least half as long again changed the binding by 0.015 eV (3%) on average. In 11 random cases, a search twice as wide and from another seed changed none by over 0.03 eV (3%). On nine bindings in Al, Cu, Mo and W, eight of them in smaller cells, r²SCAN in VASP differed by 0.012 eV (2%) on average, and by at most 0.035 eV (9%). On 27 in Al, Nb and Ta it differed by 0.029 eV (4%) on average, and most for Fe, whose moments differed too: by 0.12 eV (14%) in Ta, and by 0.23 eV in Nb, where our DFT code found no binding. In 58 tests of r²SCAN, PBEsol and RPBE on small cells, these settings gave forces within 0.5% of those at 600 eV with the default cores.", "binding_energy_eV": {"PBEsol": 0.27, "r²SCAN": 0.27, "RPBE": 0.21}, "agreement": "All find attraction. They span 0.06 eV, or 24% of their mean size.", "by_place": {"about": "PBEsol's binding at each unlike place that it relaxed, on the relaxations' mesh, plus the finer meshes' change of the best place's binding. So the other rows can be 0.1 eV off.", "columns": ["x from the core's middle (Å)", "y", "the clean site's volume (% over the crystal's)", "nearest atoms", "binding (eV)"], "rows": [[-3.2, 1.3, 5.9, "13 Cu at 2.53–2.96 Å", 0.27], [-5.5, 1.3, 5.1, "13 Cu at 2.53–3.05 Å", 0.25], [15.7, -0.4, -0.2, "12 Cu at 2.57–2.60 Å", -0.01, "between the dislocations"], [-3.3, -0.8, -2.9, "12 Cu at 2.49–3.07 Å", -0.2]]}, "structures_in_PBEsol": {"about": "Of the main states. Atoms are given in Å from the guest, with z along the line, and at the core y normal to {111}. The crystal's nearest neighbours are 2.52 Å apart. A Löwdin charge depends on its basis, and suits only a comparison of the two places.", "clean_core": {"atoms_unlike_the_crystal's_by_common_neighbour_analysis_in_2.52_ang_of_line": {"hcp": 6, "other": 5}}, "at_the_core": {"ang_from_the_core's_middle": 3.5, "side": "away from the extra half-plane (stretched)", "clean_site's_Voronoi_volume_percent_over_the_crystal's": 5.9, "nearest_atoms": "13 Cu at 2.53–2.96 Å", "ang_off_its_site": 0.01, "host_atoms_that_moved_over_0.3_bonds": 0, "Lowdin_charge_e": 0.13, "moment_added_to_the_cell_muB": 0.0, "atoms": ["Au 0.00 0.00 0.00", "Cu -0.09 -2.21 1.24", "Cu -0.83 2.11 -1.20", "Cu -0.02 -0.02 -2.57", "Cu -0.02 -0.01 2.57", "Cu -0.09 -2.20 -1.33", "Cu 1.54 2.08 0.11", "Cu -0.82 2.09 1.37", "Cu 2.39 0.01 1.28", "Cu 2.40 0.00 -1.27", "Cu -2.41 0.08 -1.26", "Cu -2.41 0.08 1.28", "Cu 1.96 -2.10 -0.06", "Cu -2.15 -2.04 -0.04", "Cu 1.48 2.02 -2.41", "Cu 1.48 2.02 2.63", "Cu -3.09 2.15 0.07"]}, "in_the_perfect_crystal": {"nearest_atoms": "12 Cu at 2.57–2.59 Å", "ang_off_its_site": 0.0, "host_atoms_that_moved_over_0.3_bonds": 0, "Lowdin_charge_e": 0.14, "moment_added_to_the_cell_muB": 0.0, "atoms": ["Au 0.00 0.00 0.00", "Cu 0.00 0.00 -2.57", "Cu 0.00 0.00 2.57", "Cu -2.24 0.00 1.29", "Cu 2.24 0.00 -1.29", "Cu -0.75 2.11 1.29", "Cu 2.24 0.00 1.29", "Cu 1.49 2.11 0.00", "Cu 0.75 -2.11 1.29", "Cu -2.24 0.00 -1.29", "Cu -0.75 2.11 -1.29", "Cu 0.75 -2.12 -1.29", "Cu -1.49 -2.11 0.00", "Cu 1.46 2.06 -2.52", "Cu -1.46 -2.06 -2.52", "Cu -1.46 -2.06 2.52", "Cu 1.46 2.06 2.52", "Cu -2.92 2.06 0.00", "Cu 2.92 -2.06 0.00"]}}, "run_times": ["PBEsol relaxation of the host alone in the dipole's cell, with a search for lower electronic states, in our DFT code (630 atoms): 127 s on one H100.", "a search of a defect's sites and shapes, with the learned potential PET-MAD, 2 runs (243 to 630 atoms): 151 to 193 s each on 16 vCPUs (AMD EPYC, Intel Xeon).", "PBEsol relaxation of the defect in the dipole's cell, with a search for lower electronic states, in our DFT code, 4 runs (630 atoms): 119 to 126 s each on one H100.", "PBEsol single point of the host alone in the dipole's cell, on a finer mesh, in our DFT code (630 atoms): 132 s on one H100.", "PBEsol single point of the defect in the dipole's cell, on a finer mesh, in our DFT code, 2 runs (630 atoms): 151 to 157 s each on one H100.", "r²SCAN single point of the defect in the dipole's cell, with a search for lower electronic states, in our DFT code (630 atoms): 179 s on one H100.", "r²SCAN single point of the host alone in the dipole's cell, with a search for lower electronic states, in our DFT code (630 atoms): 168 s on one H200.", "RPBE single point of the defect in the dipole's cell, with a search for lower electronic states, in our DFT code (630 atoms): 110 s on one H100.", "RPBE single point of the host alone in the dipole's cell, with a search for lower electronic states, in our DFT code (630 atoms): 108 s on one H200.", "PBEsol relaxation of the host alone in the perfect supercell, with a search for lower electronic states, in our DFT code (243 atoms): 452 s on 16 vCPUs (AMD EPYC).", "PBEsol relaxation of the defect in the perfect supercell, with a search for lower electronic states, in our DFT code (243 atoms): 1,138 s on 16 vCPUs (AMD EPYC).", "PBEsol single point of the host alone in the perfect supercell, on a finer mesh, in our DFT code (243 atoms): 25 s on one H100.", "PBEsol single point of the defect in the perfect supercell, on a finer mesh, in our DFT code (243 atoms): 23 s on one H100.", "r²SCAN single point of the defect in the perfect supercell, with a search for lower electronic states, in our DFT code (243 atoms): 28 s on one H100.", "r²SCAN single point of the host alone in the perfect supercell, with a search for lower electronic states, in our DFT code (243 atoms): 711 s on 16 vCPUs (AMD EPYC).", "RPBE single point of the defect in the perfect supercell, with a search for lower electronic states, in our DFT code (243 atoms): 19 s on one H100.", "RPBE single point of the host alone in the perfect supercell, with a search for lower electronic states, in our DFT code (243 atoms): 420 s on 16 vCPUs (AMD EPYC)."]}